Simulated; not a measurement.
{"formula": "Na2HAsO4", "space_group": "P2_1", "property": "Bader charges", "method": {"name": "r²SCAN, with Bader's analysis of the density", "program": "our DFT code", "known_error": "In our tests on over 100 crystals, our DFT code's and VASP's mean charges of an element differed by 0.01 e in the median, and by about 0.3 e at most, in perchlorates, where our DFT code's match a calculation with all the electrons."}, "notes": ["A Bader charge is not an oxidation state: in a salt it's usually smaller, and in an alloy it also counts how the atoms share the space.", "Our own script averages the atoms' charges, and gives any maximum of the density on a bond between two like atoms of a non-metal or metalloid to those atoms.", "The remaining notes are on the crystal's structure and ground state.", "The gap in r²SCAN is typically 20 to 30% too narrow, by our tests."], "values": {"mean_charges_e": {"Na": 0.89, "H": 0.64, "As": 2.78, "O": -1.3}, "mean_basin_volumes_Å3": {"Na": 8.7, "H": 1.3, "As": 8.2, "O": 18.0}}, "structure": {"cell": {"a": 5.565, "b": 6.975, "c": 5.636, "beta": 115.21}, "sites": [["Na", "2a", 0.0028, 0, 0.4918], ["Na", "2a", 0.384, 0.2512, 0.2894], ["H", "2a", 0.0382, 0.5191, 0.0374], ["As", "2a", 0.3437, 0.7633, 0.1156], ["O", "2a", 0.2048, 0.9517, 0.1987], ["O", "2a", 0.2072, 0.5588, 0.1987], ["O", "2a", 0.2487, 0.7534, 0.792], ["O", "2a", 0.3324, 0.2511, 0.6916]], "relaxed_in": "r²SCAN", "starting_structure": "a guess, made by putting other elements into another crystal's structure, and relaxing or resizing it with learned potentials"}, "ground_state": {"method": "r²SCAN", "program": "our DFT code", "energy_above_hull_meV_per_atom": 0, "magnetic_order": "none"}, "run_times": {"this_property": ["Our DFT code, r²SCAN single point with Bader charges (16 atoms, 192 k-points): 8 s on 16 vCPUs (AMD EPYC)."]}}